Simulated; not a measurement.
{"formula": "La2Sc2Si2C", "space_group": "I4/mmm", "property": "orbital make-up of the electronic states", "method": {"name": "r²SCAN, with Löwdin's projections of the states", "program": "our DFT code", "known_error": "In our tests on 61 crystals, our DFT code and VASP agreed within 0.05 eV on a centre and 1 point on a share nine times in ten, but another choice of orbitals often changes a share by 10 to 60% of itself, and typically moves a centre by 0.1 eV, or by 0.3 for an early metal's d and 0.7 for a metal's p."}, "notes": ["Our DFT code projects the states on free atoms' orbitals, made orthogonal by Löwdin's method, and our own script averages over energy, so counts and shares are approximate.", "A shell's centre is the mean energy of the middle 80% of its filled states, over all its element's atoms, and its marks are the means around their 10% and 90% points. Its count includes its share of the bonds, so a formally empty shell has one too.", "Energies are from the Fermi level, and states are counted down to −12 eV, or −17 for La 5d, Sc 3d, Si 3p and C 2p. A shell may have gaps between its marks, so its centre is a mean and needn't be a level. Weight in a distant band can pull a mark far out, and the centre too.", "Densities of states are of both spins, and are converged to about 5%, except beside narrow peaks and in dips. Those at the Fermi level are averaged over about 0.1 eV, so beside a steep edge they take in its tail.", "The rest of the states lies in shells that aren't named, such as most elements' outer s, or in no orbital, as between the atoms. Most metals' empty p shells aren't projected on, so their neighbours' counts and shares take in part of that weight.", "The d shells of La and Sc are wide enough to take in part of the neighbours' states, so their weight in the filled states and at the Fermi level can be too high.", "The f shell of La is empty in the free atom, so its count is mixed in from other states, and its weight in the filled states and at the Fermi level depends much on the projection."], "structure": {"cell": {"a": 4.478, "c": 15.977}, "sites": [["La", "4e", 0, 0, 0.1642], ["Sc", "4c", 0, 0.5, 0], ["Si", "4e", 0, 0, 0.3766], ["C", "2a", 0, 0, 0]], "relaxed_in": "r²SCAN", "starting_structure": "a guess, made by putting other elements into another crystal's structure, and relaxing or resizing it with learned potentials"}, "values": {"filled_shells": {"La 5d": {"electrons_per_atom": 2.0, "centre_eV": null, "lower_mark_eV": null, "upper_mark_eV": -0.8}, "La 4f": {"electrons_per_atom": 0.1, "centre_eV": -1.58, "lower_mark_eV": -4.5, "upper_mark_eV": -0.6}, "Sc 3d": {"electrons_per_atom": 1.7, "centre_eV": null, "lower_mark_eV": null, "upper_mark_eV": -1.0}, "Si 3p": {"electrons_per_atom": 3.2, "centre_eV": -1.71, "lower_mark_eV": -3.1, "upper_mark_eV": -0.9}, "C 2p": {"electrons_per_atom": 3.3, "centre_eV": -2.23, "lower_mark_eV": -3.5, "upper_mark_eV": -1.3}}, "states_at_the_fermi_level_per_eV_per_atom": 0.084, "mean_states_per_eV_per_atom_in_ranges_from_the_fermi_level": {"−1.5 to 0 eV": 0.6, "−0.3 to 0 eV": 0.076, "0 to 0.3 eV": 0.3, "0 to 1.5 eV": 0.67}, "shares_at_the_fermi_level_percent": {"La 5d": 52, "Sc 3d": 26, "Si 3p": 10, "La 4f": 4, "C 2p": 4, "the rest": 4}, "states_at_the_fermi_level_per_eV_per_atom_of_its_element": {"La 5d": 0.15, "La 4f": 0.013, "Sc 3d": 0.075, "Si 3p": 0.03, "C 2p": 0.022}}, "ground_state": {"method": "r²SCAN", "program": "our DFT code", "energy_above_hull_meV_per_atom": 0, "magnetic_order": "none"}, "notes_on_the_results": {"notes": ["Part of La 5d lies far down, among the s bands, which pull its lower mark down to −6.8 eV, and can pull its centre too, which comes out at −2.24 eV, so neither is given as a value.", "Part of Sc 3d lies far down, among the s bands, which pull its lower mark down to −6.8 eV, and can pull its centre too, which comes out at −2.20 eV, so neither is given as a value.", "Within 1.5 eV of the Fermi level the density of states, per eV and atom and averaged over about 0.1 eV, is highest (1.75) at the lower end of that range. Within 1.5 eV of the Fermi level it is lowest (0.063) at −0.05 eV."]}, "run_times": {"this_property": ["Our DFT code, r²SCAN single point with density of states (7 atoms, 8×8×8 k-mesh, 15×15×15 k-mesh for the density of states): 15 s on 16 vCPUs (AMD EPYC)."]}}